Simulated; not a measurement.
{"formula": "RbBa2SbO5", "space_group": "Immm", "property": "band gap", "method": {"name": "HSE06, without phonons or spin–orbit coupling, but for the values that name the coupling", "program": "dft", "known_error": "In our tests on crystals other than halides to which it gave 4 to 6 eV, HSE06 missed 14 measured band gaps by 0.4 eV on average, nearly always too narrow, and 28 edges of absorption by as much, either way."}, "notes": ["The change that spin–orbit coupling makes to the gap is from HSE06 made self-consistent with it.", "Coordinates of k are in the reciprocal axes of the conventional cell."], "values": {"band_gap_eV": 4.22, "gap_type": "indirect", "valence_top_at": "zone-boundary point k = (0.5, 0, 0.5)", "conduction_bottom_at": "Γ", "least_direct_gap_eV": 4.27, "least_direct_gap_at": "Γ", "band_gap_with_spin_orbit_eV": 4.22, "least_direct_gap_with_spin_orbit_eV": 4.27}, "structure": {"cell": {"a": 4.12, "b": 6.511, "c": 11.958}, "sites": [["Rb", "2a", 0, 0, 0], ["Ba", "4j", 0.5, 0, 0.2733], ["Sb", "2c", 0.5, 0.5, 0], ["O", "2d", 0.5, 0, 0.5], ["O", "8l", 0, 0.2098, 0.3778]], "relaxed_in": "r²SCAN", "starting_structure": "a guess, made by putting other elements into another crystal's structure, and relaxing or resizing it with learned potentials"}, "ground_state": {"method": "r²SCAN", "program": "dft", "energy_above_hull_meV_per_atom": 0, "band_gap_eV": 3.26, "band_gap_with_spin_orbit_eV": 3.26, "magnetic_order": "none"}, "run_times": {"this_property": ["HSE06 single point with band energies, 2 runs (9 atoms): 7 s (32 k-points, bands at 1 k-point) and 10 s (45 k-points, bands at 6 k-points) on 16 vCPUs (AMD EPYC).", "HSE06+SOC single point with band energies (9 atoms, 32 k-points, bands at 1 k-point): 28 s on 16 vCPUs (AMD EPYC).", "Together these used 12 vCPU-minutes."]}}